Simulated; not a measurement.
{"material": "R-3m NiBr₂(0001) on P-4m2 CdZnTe₂(112) [zincblende (110)]", "family": "junctions of semiconductors and insulators", "design": {"substrate": "CdZnTe2", "film": "NiBr2", "fit": 1}, "method": "One abrupt interface between two stoichiometric slabs in vacuum, at 0 K, with the film strained to the substrate. Indices are on the axes of each space group's standard setting. Each crystal was relaxed beforehand in r²SCAN+rVV10 in VASP. The learned potential PET-MAD ranked its faces and endings, and with D3 chose the arrangement, and but for magnetic metals and some other magnets set the film's thinning and inner displacements and each slab's far face, which DFT holds as they are. r²SCAN+rVV10 in our DFT code (PAW, 480 eV, dipole correction) relaxed up to 6 Å on each side of the interface, and the same atoms of each slab alone, for up to three pairs of endings. The values are those of the pair with the highest work of separation less the cost of its two cuts, which is the potential's less what the bare slabs gain in DFT. Band edges are those of the unstrained bulk crystals in HSE06, plus any spin–orbit shift from r²SCAN in VASP, lined up by the atoms' potentials in each slab's middle, and followed to the interface along any field there.", "check_against_measurements": {"summary": "The valence offsets were compared with published measurements on 103 pairs, whatever face was measured, and the conduction offsets on 40, many of them derived from measured gaps. They were 0.91 and 0.93 eV off (root mean square). Half of the valence offsets were within 0.38 eV, but 19 missed by over 1 eV, and the worst by 3.9 eV. Sorted afterwards, those with a face that is said to be made neutral by a partly filled plane, or with a warning of a field, did no better than predicting no change, and those with a gap of over 6 eV were about 1.2 eV off. The work and the dipole are unchecked. About a fifth of the library was added after this comparison: most of its magnets, ordered alloys and semimetals, every crystal of over 24 atoms, and those with Pr, Nd or a noble gas.", "properties": {"valence offset": {"bar": "missed, with a mean error in a change of 0.92 eV, against a bar of 0.35 and 1.76 for predicting no change", "least_change_taken_as_resolved": "0.95 eV"}, "conduction offset": {"bar": "missed, with a mean error in a change of 0.70 eV, against a bar of 0.35 and 1.42 for predicting no change", "least_change_taken_as_resolved": "0.95 eV"}}}, "known_limit": "Our DFT code often warns that a k-mesh, which is shifted off Γ, lacks the crystal's symmetry. For 107 bulk crystals with that warning, the HSE06 gaps were within 0.1 eV of VASP's. Its effect on the slabs is untested.", "warnings": ["HSE06 can miss a magnet's gap by over 1 eV. It makes those of iron(III)'s and chromium(III)'s oxides too wide, and those of manganese(II)'s compounds too narrow.", "CdZnTe₂ is a small ordered cell, which stands for a crystal whose mixed atoms are usually disordered. Its gap and band edges may differ from a random one's by a few tenths of an eV.", "Nothing tests how far the two crystals would react in time, or whether this interface could be grown. Other faces, endings or oxygen contents can give very different values."], "substrate": {"formula": "CdZnTe2", "space_group": "P-4m2", "lattice_lengths_A": [4.431, 4.431, 6.381], "face": "(112)", "cells_in_the_ending": 1, "outer_planes_before_relaxing": "CdZnTe₂, CdZnTe₂ at 2.3 Å", "on_the_relaxed_bare_face": "each element's outermost atom lies at a depth of 0.0 Å for Te, 0.9 Å for Cd and 0.9 Å for Zn", "hse06_gap_eV": 1.53, "r2scan_rvv10_gap_without_spin_orbit_coupling_eV": 1.36, "spin_orbit_coupling_included": true, "bare_ionisation_energy_eV": 5.37, "bare_electron_affinity_eV": 3.84}, "film": {"formula": "NiBr2", "space_group": "R-3m", "lattice_lengths_A": [3.643, 3.643, 18.213], "face": "(0001)", "cells_in_the_ending": 1, "outer_planes_before_relaxing": "Br, Ni at 1.4 Å, Br at 2.8 Å", "on_the_relaxed_bare_face": "each element's outermost atom lies at a depth of 0.0 Å for Br and 1.4 Å for Ni", "note": "The lattice lengths are the unstrained crystal's, and the bare levels the strained film's.", "hse06_gap_eV": 3.28, "r2scan_rvv10_gap_without_spin_orbit_coupling_eV": 1.82, "spin_orbit_coupling_included": true, "bare_ionisation_energy_eV": 7.12, "bare_electron_affinity_eV": 3.84}, "fit": "10 cells of NiBr₂(0001) on 2 of CdZnTe₂(112), with [1-100] along [1-10], in 112.1 Å² and 170 atoms; the film is strained by −0.7% and −1.8% in the plane and +1.4% along its normal", "values": {"valence_offset_eV": -1.78, "conduction_offset_eV": -0.03, "work_of_separation_J_per_m2": 0.17, "shortest_distance_across_A": 3.81, "interface_dipole_eV": -0.03, "alignment": "between types I and II, as the two conduction edges are nearly level"}, "standard_errors": {}, "definitions": {"valence_offset_eV": "The film's valence edge less the substrate's.", "conduction_offset_eV": "The film's conduction edge less the substrate's.", "work_of_separation_J_per_m2": "The energy to part the interface into two relaxed slabs, with the film still strained.", "shortest_distance_across_A": "The shortest distance between an atom of the substrate and one of the film.", "interface_dipole_eV": "How far joining raises the film's levels against the substrate's, from where a common vacuum level puts them."}, "search": ["the learned potential PET-MAD, with D3's dispersion, relaxed 32 placings, and has a work of separation of 0.18 J/m² for this one", "CdZnTe₂ ends, before relaxing and in one cell of its face, in CdZnTe₂, CdZnTe₂ at 2.3 Å", "NiBr₂ ends, before relaxing and in one cell of its face, in Br, Ni at 1.4 Å, Br at 2.8 Å", "CdZnTe₂'s indices are on its ordered cell's axes, and its (112) is the (110) face of its parent zincblende", "the potential has no spin, and was given Mg in place of Ni", "in the search, magnetic NiBr₂ kept its bulk's structure throughout"], "other_endings": [], "bonding": "shortest distance across 3.81 Å (Br–Te, the film's atom first); contacts within 1.17 times their covalent radii and 0.7 Å of both atoms' shortest: none", "magnetism": ["bulk NiBr₂ is antiferromagnetic, with 1.5 µB on Ni, which came lowest from 4 collinear starts in VASP's r²SCAN before it was relaxed, by 5 meV for each magnetic atom; longer and non-collinear orders weren't tried, and the real crystal's may differ", "in our DFT code's spheres, which differ from VASP's, its magnetic atoms nearest the interface have 1.5 µB on Ni, against 1.5 µB on Ni at the bare face; inside the slab they have 1.5 µB on Ni", "NiBr₂'s cells are counted as magnetic ones, and its slab's moments needn't cancel", "NiBr₂'s spin–orbit shifts are for one arbitrary direction of its spins", "with spins started as in the bulk, the joined cell has 20.0 µB, and its parts 20.0"], "moments_of_the_structures_atoms_bohr_magnetons": [0.0, 0.0, 0.0, 0.0, 0.0, -0.0, -0.0, 0.0, 0.0, 0.0, 0.0, 0.0, 0.0, 0.0, 0.0, 0.0, 0.0, 0.0, 0.0, 0.0, 0.0, 0.0, 0.0, 0.0, 0.0, 0.0, 0.0, 0.0, 0.0, 0.0, 0.0, 0.0, 0.0, 0.0, 0.0, 0.0, 0.0, 0.0, 0.0, 0.0, 0.0, -0.0, 0.0, 0.0, 0.0, -0.0, -0.0, 0.0, 0.0, 0.0, 0.0, 0.0, 0.0, 0.0, 0.0, 0.0, 0.0, 0.0, 0.0, 0.0, 0.0, 0.0, 0.0, 0.0, 0.0, 0.0, 0.0, 0.0, 0.0, 0.0, 0.0, 0.0, 0.0, 0.0, 0.0, 0.0, 0.0, 0.0, 0.0, 0.01, 0.18, 1.53, 0.17, -0.17, -1.53, -0.17, 0.17, 1.53, 0.18, 0.18, 1.53, 0.17, -0.17, -1.53, -0.17, 0.17, 1.53, 0.18, 0.18, 1.53, 0.17, -0.17, -1.53, -0.17, 0.17, 1.53, 0.17, 0.18, 1.53, 0.17, -0.17, -1.53, -0.17, 0.17, 1.53, 0.18, 0.18, 1.53, 0.17, -0.17, -1.53, -0.17, 0.17, 1.52, 0.17, 0.18, 1.53, 0.17, -0.17, -1.53, -0.17, 0.17, 1.53, 0.17, 0.18, 1.53, 0.17, -0.17, -1.53, -0.17, 0.17, 1.52, 0.17, 0.18, 1.53, 0.17, -0.17, -1.53, -0.17, 0.17, 1.53, 0.18, 0.18, 1.53, 0.17, -0.17, -1.53, -0.17, 0.17, 1.52, 0.17, 0.18, 1.53, 0.17, -0.17, -1.53, -0.17, 0.17, 1.52, 0.17], "structure": {"cell_A": [[6.266, 0.0, 0.0], [0.0, 17.885, 0.0], [0.0, 0.0, 53.76]], "symbols": "Te Cd Zn Te Te Cd Zn Te Te Cd Zn Te Te Cd Zn Te Te Cd Zn Te Te Cd Zn Te Te Cd Zn Te Te Cd Zn Te Te Cd Zn Te Te Cd Zn Te Te Cd Zn Te Te Cd Zn Te Te Cd Zn Te Te Cd Zn Te Te Cd Zn Te Te Cd Zn Te Te Cd Zn Te Te Cd Zn Te Te Cd Zn Te Te Cd Zn Te Br Ni Br Br Ni Br Br Ni Br Br Ni Br Br Ni Br Br Ni Br Br Ni Br Br Ni Br Br Ni Br Br Ni Br Br Ni Br Br Ni Br Br Ni Br Br Ni Br Br Ni Br Br Ni Br Br Ni Br Br Ni Br Br Ni Br Br Ni Br Br Ni Br Br Ni Br Br Ni Br Br Ni Br Br Ni Br Br Ni Br Br Ni Br Br Ni Br Br Ni Br Br Ni Br", "substrate_atoms": 80, "positions_from_the_learned_potential_A": [[1.54, 8.49, 7.26], [2.68, 1.92, 8.08], [2.69, 6.33, 8.12], [1.32, 4.25, 7.43], [4.73, 6.3, 9.71], [0.09, 8.62, 9.67], [0.02, 4.15, 9.71], [4.75, 2.0, 9.91], [1.56, 4.1, 11.89], [3.13, 6.42, 12.01], [3.13, 1.95, 12.01], [1.57, 8.75, 12.1], [4.7, 1.9, 14.15], [0.0, 4.23, 14.24], [0.0, 8.7, 14.24], [4.7, 6.56, 14.33], [1.57, 8.65, 16.38], [3.13, 2.03, 16.48], [3.13, 6.5, 16.48], [1.57, 4.36, 16.57], [4.7, 6.45, 18.62], [0.0, 8.78, 18.71], [0.0, 4.31, 18.71], [4.7, 2.17, 18.8], [1.57, 4.26, 20.85], [3.13, 6.59, 20.95], [3.13, 2.11, 20.95], [1.57, 8.92, 21.04], [4.66, 2.05, 23.11], [6.23, 4.37, 23.14], [6.25, 8.86, 23.16], [4.68, 6.72, 23.29], [1.57, 8.8, 25.29], [3.16, 2.18, 25.54], [3.13, 6.66, 25.48], [1.57, 4.51, 25.45], [4.44, 6.55, 27.74], [5.79, 17.81, 27.13], [5.8, 4.48, 27.05], [4.66, 2.32, 27.89], [1.54, 17.43, 7.26], [2.68, 10.87, 8.08], [2.69, 15.28, 8.12], [1.32, 13.19, 7.43], [4.73, 15.25, 9.71], [0.09, 17.56, 9.67], [0.02, 13.09, 9.71], [4.75, 10.94, 9.91], [1.56, 13.04, 11.89], [3.13, 15.37, 12.01], [3.13, 10.89, 12.01], [1.57, 17.7, 12.1], [4.7, 10.84, 14.15], [0.0, 13.17, 14.24], [0.0, 17.64, 14.24], [4.7, 15.5, 14.33], [1.57, 17.59, 16.38], [3.13, 10.98, 16.48], [3.13, 15.45, 16.48], [1.57, 13.31, 16.57], [4.7, 15.39, 18.62], [0.0, 17.72, 18.71], [0.0, 13.25, 18.71], [4.7, 11.11, 18.8], [1.57, 13.2, 20.85], [3.13, 15.53, 20.95], [3.13, 11.06, 20.95], [1.57, 17.86, 21.04], [4.65, 10.99, 23.12], [6.23, 13.31, 23.15], [6.25, 17.81, 23.16], [4.68, 15.66, 23.29], [1.58, 17.75, 25.27], [3.16, 11.12, 25.55], [3.13, 15.6, 25.48], [1.56, 13.45, 25.46], [4.42, 15.5, 27.76], [5.79, 8.88, 27.15], [5.79, 13.43, 27.06], [4.66, 11.28, 27.9], [4.05, 5.14, 46.5], [3.01, 6.93, 45.06], [1.96, 5.14, 43.62], [3.01, 6.93, 40.34], [1.96, 5.14, 38.9], [4.05, 5.14, 37.46], [1.96, 5.14, 34.19], [4.05, 5.14, 32.75], [3.01, 6.93, 31.31], [4.05, 8.72, 46.5], [3.01, 10.51, 45.06], [1.96, 8.72, 43.62], [3.01, 10.51, 40.34], [1.96, 8.72, 38.9], [4.05, 8.72, 37.46], [1.96, 8.72, 34.19], [4.05, 8.72, 32.75], [3.01, 10.51, 31.31], [0.92, 6.93, 46.5], [6.14, 8.72, 45.06], [5.09, 6.93, 43.62], [6.14, 8.72, 40.34], [5.09, 6.93, 38.9], [0.92, 6.93, 37.46], [5.09, 6.93, 34.19], [0.92, 6.93, 32.75], [6.14, 8.72, 31.31], [4.05, 12.3, 46.5], [3.01, 14.08, 45.06], [1.96, 12.3, 43.62], [3.01, 14.08, 40.34], [1.96, 12.3, 38.9], [4.05, 12.3, 37.46], [1.96, 12.3, 34.19], [4.05, 12.3, 32.75], [3.01, 14.08, 31.31], [0.92, 10.51, 46.5], [6.14, 12.3, 45.06], [5.09, 10.51, 43.62], [6.14, 12.3, 40.34], [5.09, 10.51, 38.9], [0.92, 10.51, 37.46], [5.09, 10.51, 34.19], [0.92, 10.51, 32.75], [6.14, 12.3, 31.31], [4.05, 15.87, 46.5], [3.01, 17.66, 45.06], [1.96, 15.87, 43.62], [3.01, 17.66, 40.34], [1.96, 15.87, 38.9], [4.05, 15.87, 37.46], [1.96, 15.87, 34.19], [4.05, 15.87, 32.75], [3.01, 17.66, 31.31], [0.92, 14.08, 46.5], [6.14, 15.87, 45.06], [5.09, 14.08, 43.62], [6.14, 15.87, 40.34], [5.09, 14.08, 38.9], [0.92, 14.08, 37.46], [5.09, 14.08, 34.19], [0.92, 14.08, 32.75], [6.14, 15.87, 31.31], [4.05, 1.56, 46.5], [3.01, 3.35, 45.06], [1.96, 1.56, 43.62], [3.01, 3.35, 40.34], [1.96, 1.56, 38.9], [4.05, 1.56, 37.46], [1.96, 1.56, 34.19], [4.05, 1.56, 32.75], [3.01, 3.35, 31.31], [0.92, 17.66, 46.5], [6.14, 1.56, 45.06], [5.09, 17.66, 43.62], [6.14, 1.56, 40.34], [5.09, 17.66, 38.9], [0.92, 17.66, 37.46], [5.09, 17.66, 34.19], [0.92, 17.66, 32.75], [6.14, 1.56, 31.31], [0.92, 3.35, 46.5], [6.14, 5.14, 45.06], [5.09, 3.35, 43.62], [6.14, 5.14, 40.34], [5.09, 3.35, 38.9], [0.92, 3.35, 37.46], [5.09, 3.35, 34.19], [0.92, 3.35, 32.75], [6.14, 5.14, 31.31]], "relaxed_positions_A": [[1.54, 8.49, 7.26], [2.68, 1.92, 8.08], [2.69, 6.33, 8.12], [1.32, 4.25, 7.43], [4.73, 6.3, 9.71], [0.09, 8.62, 9.67], [0.02, 4.15, 9.71], [4.75, 2.0, 9.91], [1.56, 4.1, 11.89], [3.13, 6.42, 12.01], [3.13, 1.95, 12.01], [1.57, 8.75, 12.1], [4.7, 1.9, 14.15], [0.0, 4.23, 14.24], [0.0, 8.7, 14.24], [4.7, 6.56, 14.33], [1.57, 8.65, 16.38], [3.13, 2.03, 16.48], [3.13, 6.5, 16.48], [1.57, 4.36, 16.57], [4.7, 6.45, 18.62], [0.0, 8.78, 18.71], [0.0, 4.31, 18.71], [4.7, 2.17, 18.8], [1.57, 4.26, 20.85], [3.13, 6.59, 20.95], [3.13, 2.11, 20.95], [1.57, 8.92, 21.04], [4.66, 2.05, 23.12], [6.23, 4.37, 23.14], [6.25, 8.87, 23.16], [4.69, 6.72, 23.29], [1.57, 8.8, 25.29], [3.17, 2.18, 25.54], [3.14, 6.66, 25.47], [1.57, 4.51, 25.45], [4.44, 6.55, 27.75], [5.79, 17.81, 27.14], [5.8, 4.47, 27.05], [4.66, 2.32, 27.9], [1.54, 17.43, 7.26], [2.68, 10.87, 8.08], [2.69, 15.28, 8.12], [1.32, 13.19, 7.43], [4.73, 15.25, 9.71], [0.09, 17.56, 9.67], [0.02, 13.09, 9.71], [4.75, 10.94, 9.91], [1.56, 13.04, 11.89], [3.13, 15.37, 12.01], [3.13, 10.89, 12.01], [1.57, 17.7, 12.1], [4.7, 10.84, 14.15], [0.0, 13.17, 14.24], [0.0, 17.64, 14.24], [4.7, 15.5, 14.33], [1.57, 17.59, 16.38], [3.13, 10.98, 16.48], [3.13, 15.45, 16.48], [1.57, 13.31, 16.57], [4.7, 15.39, 18.62], [0.0, 17.72, 18.71], [0.0, 13.25, 18.71], [4.7, 11.11, 18.8], [1.57, 13.2, 20.85], [3.13, 15.53, 20.95], [3.13, 11.06, 20.95], [1.57, 17.86, 21.04], [4.65, 10.99, 23.12], [6.24, 13.31, 23.15], [6.25, 17.81, 23.16], [4.69, 15.66, 23.29], [1.58, 17.75, 25.29], [3.16, 11.12, 25.55], [3.14, 15.6, 25.47], [1.57, 13.45, 25.46], [4.42, 15.5, 27.76], [5.79, 8.88, 27.16], [5.8, 13.43, 27.06], [4.66, 11.28, 27.9], [4.04, 5.14, 46.49], [3.0, 6.93, 45.05], [1.95, 5.14, 43.61], [3.0, 6.93, 40.33], [1.95, 5.14, 38.89], [4.04, 5.14, 37.46], [1.96, 5.14, 34.19], [4.05, 5.14, 32.75], [2.99, 6.93, 31.32], [4.04, 8.72, 46.49], [3.0, 10.51, 45.05], [1.95, 8.72, 43.61], [3.0, 10.51, 40.33], [1.95, 8.72, 38.89], [4.04, 8.72, 37.46], [1.96, 8.72, 34.19], [4.05, 8.72, 32.75], [2.99, 10.5, 31.32], [0.91, 6.93, 46.49], [6.13, 8.72, 45.05], [5.09, 6.93, 43.61], [6.13, 8.72, 40.33], [5.09, 6.93, 38.89], [0.91, 6.93, 37.46], [5.1, 6.93, 34.18], [0.91, 6.93, 32.75], [6.13, 8.72, 31.3], [4.04, 12.3, 46.49], [3.0, 14.08, 45.05], [1.95, 12.3, 43.61], [3.0, 14.08, 40.33], [1.95, 12.3, 38.89], [4.04, 12.3, 37.46], [1.97, 12.29, 34.19], [4.05, 12.3, 32.75], [3.0, 14.08, 31.31], [0.91, 10.51, 46.49], [6.13, 12.3, 45.05], [5.09, 10.51, 43.61], [6.13, 12.3, 40.33], [5.09, 10.51, 38.89], [0.91, 10.51, 37.46], [5.1, 10.51, 34.18], [0.92, 10.51, 32.75], [6.14, 12.3, 31.32], [4.04, 15.87, 46.49], [3.0, 17.66, 45.05], [1.95, 15.87, 43.61], [3.0, 17.66, 40.33], [1.95, 15.87, 38.89], [4.04, 15.87, 37.46], [1.97, 15.87, 34.18], [4.05, 15.87, 32.74], [3.01, 17.66, 31.3], [0.91, 14.08, 46.49], [6.13, 15.87, 45.05], [5.09, 14.08, 43.61], [6.13, 15.87, 40.33], [5.09, 14.08, 38.89], [0.91, 14.08, 37.46], [5.1, 14.09, 34.18], [0.92, 14.08, 32.75], [6.15, 15.87, 31.31], [4.04, 1.56, 46.49], [3.0, 3.35, 45.05], [1.95, 1.56, 43.61], [3.0, 3.35, 40.33], [1.95, 1.56, 38.89], [4.04, 1.56, 37.46], [1.97, 1.56, 34.19], [4.05, 1.56, 32.74], [3.0, 3.36, 31.31], [0.91, 17.66, 46.49], [6.13, 1.56, 45.05], [5.09, 17.66, 43.61], [6.13, 1.56, 40.33], [5.09, 17.66, 38.89], [0.91, 17.66, 37.46], [5.1, 17.66, 34.18], [0.92, 17.66, 32.75], [6.15, 1.56, 31.32], [0.91, 3.35, 46.49], [6.13, 5.14, 45.05], [5.09, 3.35, 43.61], [6.13, 5.14, 40.33], [5.09, 3.35, 38.89], [0.91, 3.35, 37.46], [5.09, 3.35, 34.18], [0.92, 3.36, 32.75], [6.14, 5.14, 31.3]], "largest_force_eV_per_A": 0.046}, "run_times": ["structure search with the learned potential PET-MAD and D3 (170 atoms): 195 s on 16 vCPUs (AMD EPYC).", "r²SCAN+rVV10 potentials and edges of a bulk crystal in our DFT code, 2 runs (4 to 6 atoms): 5 to 11 s each on 16 vCPUs (AMD EPYC, Intel Xeon).", "HSE06 band edges of a bulk crystal in our DFT code, 2 runs (4 to 6 atoms): 8 to 20 s each on 16 vCPUs (AMD EPYC, Intel Xeon).", "r²SCAN+rVV10 relaxation of a slab in our DFT code (170 atoms): 964 s on 60 vCPUs (Intel Xeon).", "r²SCAN+rVV10 single point of a slab in our DFT code (170 atoms): 601 s on 60 vCPUs (Intel Xeon).", "r²SCAN+rVV10 relaxation of a slab in our DFT code, 2 runs (80 to 90 atoms): 63 to 86 s each on 16 vCPUs (AMD EPYC, Intel Xeon).", "r²SCAN+rVV10 single point of a slab in our DFT code, 2 runs (80 to 90 atoms): 33 to 76 s each on 16 vCPUs (AMD EPYC, Intel Xeon)."]}